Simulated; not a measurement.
{"film": "amorphous In–Zn oxide (In:Zn = 5:1)", "defect": "one added F", "series": "Added F atoms in amorphous In–Zn oxide (In:Zn = 5:1), from site to site", "method": "Plane-wave PAW DFT in our DFT code, at the one k-point (¼, ¼, ¼) and at the film's own fixed lattice. r²SCAN found the structures, with the middle of a smooth cutoff at 330 eV in the searches and then at 540 eV. HSE06, DD-PBE0 and HISS are single points at those structures, at 510 eV. DD-PBE0 has 1/ε∞ = 0.244 of exact exchange, by the film's calculated ε∞, and HISS is a double range-separated hybrid. An even number of electrons was relaxed without spin, and then tested for a lower magnetic state in r²SCAN, but not in the hybrids. \"HSE06, relaxed\" is no single point, but has each structure converged again in HSE06. At each charge DFT relaxed starting structures about the site. Where a first round of those gave a form of the wanted sort, with an even number of electrons, a learned potential proposed more. The lowest form of that sort was taken, which needn't be the lowest in the cell. Where hops were searched, it then settled, step by step, into any lower minimum that it reaches with its charge kept, either over less than 0.2 eV or, if that minimum is no hop away, by a way no higher than its lowest hop. The film wasn't annealed about it. Only the ion F⁻ was searched, between the film's atoms or in the place of an O that it pushes out. The first starts lay within about 3.5 Å of the chosen O, and were followed wherever they relaxed to. A hop moves the defect by over 1.5 Å, or changes which anions are bonded to each other. It keeps its charge all the way, and in r²SCAN has a barrier back of at least 0.15 eV. Ways on which the charge leaves for a band weren't aimed at, and don't count. A move of under 2.5 Å counts only if the ion both loses a metal and gains one. Changing places with an O was hardly searched. A hop may only cross the void that it's in, and leaving that can take several times as much, so the lowest doesn't show how mobile it is. A hop's barrier is r²SCAN's highest saddle over the start, with no zero-point energy or correction for images. Where it has several, those within 0.1 eV of that one were tested too, and some lower ones, as where its prefactor is large. Its rate adds the waiting time over any of them that lengthens the wait by a quarter or more in some method. An untested one may still be the slowest. A rate is along that one way, and counts no time in any minimum but the start. A hop's end may fall further. A single hop may be undone, so these aren't the activation energies of diffusion. Climbing-image nudged elastic bands (NEBs) ran towards the likeliest neighbouring minima. A saddle was sought at each hump, and any that converged was relaxed down both sides, until saddles, or NEBs with no hump, joined the two ends, or a few rounds had run. The lowest hops found are given, with each sort of end in turn. Rates are from harmonic transition-state theory with quantum modes and no thermal expansion, times Skodje and Truhlar's tunnelling factor for a parabolic barrier. A prefactor is one saddle's rate divided by exp(−barrier/kT), so it includes the zero-point energy, which the barrier leaves out. Every method's rate has r²SCAN's prefactor, in which any other mode within 15 cm⁻¹ of zero counts as 15. The modes are the whole cell's, at the lower cutoff. Structures and charges are r²SCAN's. A way that was still unjoined after a few rounds of NEBs was dropped, unless those put it under every joined hop, in which case more were run. In, Ga and Zn count as bonded to O, F or N within 2.65, 2.35 and 2.5 Å, and to Cl within 0.35 more. Two anions are bonded within 2.1 Å, or 2.3 with Cl. A metal's count of O leaves out an added O₂. Its bond to O is broken or made if it passes that length by 0.15 Å on both sides.", "film's_making": "The film is modelled by 7 cubic, periodic and stoichiometric cells of 174 atoms, with no surface and no hydrogen of their own. A learned potential cooled each from a melt, at 30 K/ps from 1,900 to 700 K, at no pressure. Most compositions were cooled more slowly, but those like this one then tend to crystallise. 1 more of this film's cells was dropped for beginning to crystallise. r²SCAN relaxed the cells to zero pressure, though a cube keeps a shear stress of about 1 GPa, and aged them: it put a vacancy (neutral, and +2) or a proton at each O, or a hydride beside each metal atom, relaxed, undid that and relaxed again, and kept any form that was over 0.04 eV lower with no O–O or metal–metal bond. A wider search can still find lower ones. A sputtered or ALD film isn't made so, and its structure may differ.", "known_errors": "At 14 sites of seven such defects in two compositions, r²SCAN's search was repeated with about twice the starts and paths. Two, of F and Cl in an O's place, found lower starts and hadn't ended. Of the others' 14 lowest barriers, eight stayed within 0.05 eV, and six fell, by 3 to 23%, so a lower hop is often missed. Converged again in cells four times as large, in r²SCAN at the lower cutoff, 13 barriers moved by 0.06 eV (root mean square; 4% of their mean), and one of them by about 20%. Another, which moves 26 atoms, didn't converge there. At the same structures, 94 r²SCAN barriers, none of them O₂'s, differed in VASP by 0.05 eV (root mean square; 4% of their mean), and the oxide ion's by 9%. Against the RPA at the same structures, 131 barriers of F, Cl, N₂ and the oxide ion differed by 8% in r²SCAN, 4% in HSE06, 5% in DD-PBE0 and 14% in HISS (root mean squares, over their mean of 1.3 eV). These defects' prefactors weren't tested, and nor was the harmonic approximation.", "lab_check": "We know of no measured barrier or rate that is surely this defect's, so these values are unchecked.", "cell": {"atoms": "In60 Zn12 O102", "side_Å": 13.3, "film's_density_g/cm³": 6.63}, "site": "cell 1, site 137, an O that was chosen at random, apart from its cell's others", "charges": [{"charge": "−1", "start": {"it_is": "a fluoride ion", "its_anions": [{"atom": "F", "its_metals_(and_how_many_O_each_has)": "In at 2.12 Å (5 O), In at 2.19 Å (6 O), In at 2.35 Å (5 O)", "Bader_charge_e": -0.8}]}, "search": "21 relaxations at neighbouring places, 28 NEBs and 19 saddles, some of which may be the same", "hops": [{"hop": "F moves to another place", "its_move_Å": 4.41, "its_metals": {"kept": "none", "lost": "In3", "gained": "InZn"}, "saddles_on_the_way": 1, "film's_change": {"furthest_move": "F by 4.41 Å", "move_over_0.5_Å": "1 F, 4 O, 1 Zn and 1 In", "bonds_broken": "3 In–O and 3 Zn–O", "bonds_made": "3 In–O and 1 Zn–O"}, "saddle": {"its_unstable_mode_moves_most": "F", "its_anions": [{"atom": "F", "its_metals_(and_how_many_O_each_has)": "Zn at 1.91 Å (3 O), Zn at 2.15 Å (4 O)", "Bader_charge_e": -0.8}], "atoms_within_3.5_Å_of_the_moving_F_xyz": "F 0.00 0.00 0.00; Zn -1.75 -0.78 0.06; Zn 1.58 1.46 -0.05; O 0.24 2.57 0.84; O -1.75 -0.88 -1.93; O 1.33 1.28 -2.06; In -0.74 0.85 -2.64; O 2.78 0.29 1.05; O 1.51 -1.93 -1.83; O -1.52 -2.52 0.85; In 2.19 -1.56 1.79", "imaginary_wavenumber_cm⁻¹": 89}, "end": {"it_is": "a fluoride ion", "its_anions": [{"atom": "F", "its_metals_(and_how_many_O_each_has)": "Zn at 2.00 Å (3 O), In at 2.19 Å (4 O)", "Bader_charge_e": -0.79}]}, "end_over_the_start_eV": {"r²SCAN": 1.65, "HSE06": 1.73, "DD-PBE0": 1.73, "HISS": 1.96}, "barrier_eV": {"r²SCAN": 2.02, "HSE06": 2.09, "DD-PBE0": 2.09, "HISS": 2.28, "HSE06, relaxed": 2.1}, "barrier's_range_across_methods": {"eV": 0.27, "percent_of_their_mean": 13}, "zero-point_change_eV": -0.03, "rates": {"100 °C": {"prefactor_THz": 17.0, "log10_of_the_rate_per_second": {"r²SCAN": -14.0, "HSE06": -15.0, "DD-PBE0": -15.0, "HISS": -17.6, "HSE06, relaxed": -15.2}, "range_in_decades": 3.6}, "250 °C": {"prefactor_THz": 16.0, "log10_of_the_rate_per_second": {"r²SCAN": -6.2, "HSE06": -6.9, "DD-PBE0": -6.9, "HISS": -8.8, "HSE06, relaxed": -7.1}, "range_in_decades": 2.6}, "400 °C": {"prefactor_THz": 15.0, "log10_of_the_rate_per_second": {"r²SCAN": -1.9, "HSE06": -2.5, "DD-PBE0": -2.4, "HISS": -3.9, "HSE06, relaxed": -2.6}, "range_in_decades": 2.0}}, "notes": ["At the end, relaxing in HSE06 led to another structure, with a move of 0.8 Å, so that has no value."]}, {"hop": "F moves to another place", "its_move_Å": 3.69, "its_metals": {"kept": "none", "lost": "In3", "gained": "In2"}, "saddles_on_the_way": 1, "film's_change": {"furthest_move": "F by 3.69 Å", "move_over_0.5_Å": "1 F, 3 O, 1 In and 1 Zn", "bonds_broken": "2 In–O and 2 Zn–O", "bonds_made": "3 In–O and 3 Zn–O"}, "saddle": {"its_unstable_mode_moves_most": "F", "its_anions": [{"atom": "F", "its_metals_(and_how_many_O_each_has)": "In at 2.17 Å (5 O), In at 2.31 Å (5 O)", "Bader_charge_e": -0.81}], "atoms_within_3.5_Å_of_the_moving_F_xyz": "F 0.00 0.00 0.00; In 0.04 1.58 1.49; In -1.37 1.18 -1.44; O -2.00 1.30 0.63; O 0.71 -0.35 2.34; O 0.22 0.00 -2.49; O 1.02 -2.22 -0.83; In 0.76 -2.21 1.25; O -2.19 -1.02 -1.22; Zn 1.98 -0.80 -1.74; In -2.44 -0.90 0.93; O 0.87 2.62 -0.14; In -0.64 -1.97 -2.28; O 3.02 0.77 -1.03; O -1.46 -2.78 1.06", "imaginary_wavenumber_cm⁻¹": 47}, "end": {"it_is": "a fluoride ion", "its_anions": [{"atom": "F", "its_metals_(and_how_many_O_each_has)": "In at 2.10 Å (5 O), In at 2.17 Å (5 O)", "Bader_charge_e": -0.8}]}, "end_over_the_start_eV": {"r²SCAN": 1.41, "HSE06": 1.34, "DD-PBE0": 1.35, "HISS": 1.42}, "barrier_eV": {"r²SCAN": 2.02, "HSE06": 2.08, "DD-PBE0": 2.08, "HISS": 2.29, "HSE06, relaxed": 2.06}, "barrier's_range_across_methods": {"eV": 0.27, "percent_of_their_mean": 13}, "zero-point_change_eV": 0.0, "rates": {"100 °C": {"prefactor_THz": 1.1, "log10_of_the_rate_per_second": {"r²SCAN": -15.2, "HSE06": -16.0, "DD-PBE0": -16.0, "HISS": -18.9, "HSE06, relaxed": -15.8}, "range_in_decades": 3.6}, "250 °C": {"prefactor_THz": 1.1, "log10_of_the_rate_per_second": {"r²SCAN": -7.4, "HSE06": -8.0, "DD-PBE0": -8.0, "HISS": -10.0, "HSE06, relaxed": -7.8}, "range_in_decades": 2.6}, "400 °C": {"prefactor_THz": 1.1, "log10_of_the_rate_per_second": {"r²SCAN": -3.1, "HSE06": -3.5, "DD-PBE0": -3.5, "HISS": -5.1, "HSE06, relaxed": -3.4}, "range_in_decades": 2.0}}, "notes": ["At the end, relaxing in HSE06 led to another structure, with a move of 0.5 Å, so that has no value."]}], "barriers_of_the_other_hops_that_were_found,_in_r²SCAN_at_the_lower_cutoff_eV": [2.09, 2.46, 2.59]}], "note_on_the_runs": "A run of rough relaxations has up to four, with the time of all and the steps of the longest.", "run_times": ["rough r²SCAN relaxations of a search, in our DFT code, 6 runs (175 atoms): 173 to 1,213 s each on 4 vCPUs (AMD EPYC, Intel Xeon).", "rough r²SCAN bands, with their saddles and descents, in our DFT code, 28 runs (175 atoms): 398 to 7,256 s each on 4 vCPUs (AMD EPYC, Intel Xeon).", "r²SCAN saddle search and single point, in our DFT code, 2 runs (175 atoms): 461 to 486 s each on 8 vCPUs (Intel Xeon).", "single points in HSE06, DD-PBE0, HISS, with the search for lower states, in our DFT code, 4 runs (175 atoms): 43 to 48 s each on one H100.", "HSE06 saddle search and single point, in our DFT code, 2 runs (175 atoms): 33 to 41 s each on one H100.", "r²SCAN relaxation and single point, in our DFT code, 2 runs (175 atoms): 391 to 397 s each on 8 vCPUs (Intel Xeon).", "HSE06 relaxation and single point, in our DFT code, 2 runs (175 atoms): 27 to 32 s each on one H100.", "the whole cell's rough r²SCAN force constants, by finite differences, in our DFT code, 3 runs (175 atoms): 222 to 230 s each on one H100."]}